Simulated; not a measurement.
{"reaction": "SiH2Br2 + SiH4 → SiH3Br + SiH3Br", "what": "Exchange of ligands in the gas: Br on Si changes places with H on the Si of SiH4.", "about": "One reaction of two uncharged molecules in the gas. The first is a precursor for atomic layer or chemical vapour deposition, a fragment of one or the product of its earlier exchanges, and the other a co-reactant, etchant, by-product or radical that it may meet. Such reactions run where doses overlap, and are only analogues of those on a surface. The reaction was listed by rule, so the same pair may react faster in another way, and its molecules may never have been made. Each is taken as a monomer, though some, such as BH3 and many of Al's, dimerise. Formulas show which atoms are joined, and no multiple bonds.", "method": {"program": "PySCF 2.15.1, in Gaussian basis sets with density fitting. Elements beyond Kr have scalar-relativistic core potentials, and lighter ones no relativity.", "search": "The learned potential OrbMol-v2 searched each molecule's shapes, conformers and spins. It sought the path from random guesses with the bonds half made, and by drawing the free molecules together, and followed each saddle down on both sides. Isomers of one complex are taken to interconvert freely.", "structures": "The lowest few forms of each molecule and the lowest path's saddles were relaxed in ωB97X-D3(BJ), in def2-TZVP with def2-SVP on C and H. So were that path's intermediates, and the reactants' complex and the deepest one where the potential binds them by over 34 kJ/mol, in one whole spin. That functional also gave the harmonic vibrations (by finite differences), the dipoles, the Mayer bond orders and the Hirshfeld charges, whose free atoms are spherical, spin-restricted Hartree–Fock ones.", "energies": "Single points on those structures in def2-TZVPD, with no counterpoise correction. ωB97M-V is the main method, and each molecule has the spin that is lowest in it. Open shells are unrestricted, and so is a singlet saddle, pair's complex or molecule with a partly filled d shell, where ωB97X-D3(BJ) finds that lower. Those states were tested for stability only in that functional, from which the others start. The d⁰ molecules of Cr, Ru and Os were tested too, unless a doubt says otherwise, but are taken as open shells only where all four functionals prefer that by 8 kJ/mol or more, since exact exchange favours it. Other singlet molecules are restricted and untested. r²SCAN has no exact exchange, and usually puts barriers too low. Spin–orbit coupling is left out, but for the levels of free O, OH and halogen atoms, which are from separate first-order PBE0 runs in our DFT code.", "CCSD(T)": "On restricted Hartree–Fock orbitals with a frozen core, in def2-TZVPP, plus MP2's change on going to def2-QZVPP. It isn't extrapolated to a complete basis. Transition metals' outer s and p shells, and the d shells of Ga to Br and In to I, are correlated in these valence bases with no counterpoise correction, which overbinds their saddles and complexes (by up to 26 kJ/mol, or 39%, in a few tests in MP2).", "thermal_terms": "Ideal gases at 1 bar, of rigid rotors with unscaled harmonic vibrations, each in one conformer. The entropy of modes under about 100 cm⁻¹ is damped by Grimme's formula. All the methods share these terms.", "rates": "Transition-state theory from the free reactants over each saddle, with Eckart's tunnelling. That is in series with their meeting, as hard spheres 5 Å across, and with the products' parting, by detailed balance with such a meeting (or for a single product, with its falling apart at kT/h). They're forward rates, in the limit of high pressure, with any complex in a steady state. An error of 10 kJ/mol changes one eightfold at 300 °C. The shared entropies' error can be tenfold too, and isn't in the spread."}, "known_errors": ["Against measurements on small molecules, ωB97M-V missed three of our five marks. Its reaction enthalpies are off by 7 kJ/mol on average (8%) in 27 cases with no transition metal, which passed, and by 20 (24%) in 14 with one, which missed. Its 16 rates of abstraction are off threefold on average, which passed. Its 12 other rates are off twentyfold, and their changes between like cases by 106%, which missed. The worst are its only two of transition metals: Ti(NMe2)4 with NH3 is ten million times too slow, for no known reason, and Fe(CO)4 with H2, which changes spin, 20,000 times too fast. Its 20 activation energies are off by 7 kJ/mol (42%), which missed. In that order CCSD(T), which lacks that Ti case, is off by 6%, 16%, elevenfold, eightfold and 21%. Four more cases have no calculated rate. Nearly all the rates are of silanes and germanes, and none is of Mo, W, Ru, Rh or Ir, nor of an exchange between centres, a silylation, an addition to an oxo or a transfer of O.", "In 47 random cases with a rate, most of them small, a separate search from other random starts gave one over ten times higher in 1 (2%), by 300,000 times, and over ten times lower in 2.", "DFT refines only the potential's lowest saddle for a stage, unless that fails. "], "molecules": {"SiH2Br2": {"spin": "singlet", "reacting_bonds": ["Si–Br 2.20 Å, order 1.18"], "charges_e": ["Si +0.30"], "dipole_D": 1.16, "symmetry_number": 2}, "SiH4": {"spin": "singlet", "reacting_bonds": ["Si–H 1.48 Å, order 0.96"], "charges_e": ["Si +0.29"], "dipole_D": 0.0, "symmetry_number": 12}, "SiH3Br": {"spin": "singlet", "reacting_bonds": ["Si–H 1.48 Å, order 0.95", "Si–Br 2.21 Å, order 1.13"], "charges_e": ["Si +0.31"], "dipole_D": 1.37, "symmetry_number": 3}}, "reaction_enthalpy_at_298_K_kJ_mol": {"ωB97M-V": 3.5, "PW6B95-D3(BJ)": 4.1, "PBE0-D3(BJ)": 3.8, "r²SCAN-D4": 4.6, "CCSD(T)": 3.5, "range": "1.1 kJ/mol, of values near zero", "signs": "agree"}, "of_which_zero_point_kJ_mol": 2.1, "reaction_entropy_at_298_K_J_mol_K": 10.6, "ωB97M-V_reaction_free_energy_at_1_bar_kJ_mol": {"100 °C": -0.5, "200 °C": -1.7, "300 °C": -2.9, "400 °C": -4.1}, "paths": [{"whole_spin": "singlet", "tries": 192, "path": "The lowest found. A lower one may exist.", "stages": [{"saddle_between": "the reactants' complex and the products' complex, by descents in DFT", "imaginary_mode_cm-1": "216i", "enthalpy_over_the_free_reactants_at_298_K_kJ_mol": {"ωB97M-V": 170.0, "PW6B95-D3(BJ)": 158.6, "PBE0-D3(BJ)": 153.8, "r²SCAN-D4": 159.4, "CCSD(T)": 179.0, "range": "25.2 kJ/mol, 15% of their mean size", "signs": "agree"}, "of_which_zero_point_kJ_mol": 6.7, "entropy_at_298_K_J_mol_K": -131.7, "parting": ["Si–Br 2.58 Å, order 0.57", "Si–H 1.64 Å, order 0.43"], "forming": ["Si–H 1.58 Å, order 0.49", "Si–Br 2.66 Å, order 0.49"], "other_bonds_between_the_two": ["Si–Si 2.85 Å, order 0.23"], "charge_on_the_first_reactants_atoms_e": -0.13, "structure_Å": "Br 0.00 0.00 0.00; Si 0.04 2.11 0.84; H 1.45 2.44 0.67; H -1.08 2.72 0.12; Br -0.07 4.14 2.43; Si 0.26 1.81 3.66; H -0.40 1.44 2.21; H -0.54 2.46 4.72; H 0.08 0.34 3.87; H 1.71 2.05 3.54"}]}], "rates": {"°C": [100, 200, 300, 400], "log10_rate_constant_cm3_per_molecule_and_s": {"ωB97M-V": [-37.1, -31.9, -28.5, -26.1], "PW6B95-D3(BJ)": [-35.5, -30.7, -27.5, -25.2], "PBE0-D3(BJ)": [-34.8, -30.1, -27.0, -24.8], "r²SCAN-D4": [-35.6, -30.8, -27.5, -25.3], "CCSD(T)": [-38.4, -32.9, -29.3, -26.8], "range": [3.6, 2.8, 2.3, 2.0]}, "ωB97M-V_log10_chance_per_collision": [-27.7, -22.6, -19.2, -16.8], "ωB97M-V_limited_at_300_°C_by": "a saddle", "ωB97M-V_tunnelling_factor_at_the_highest_saddle": [1.0, 1.0, 1.0, 1.0]}, "run_times": ["search over shapes, conformers and spins, with the learned potential OrbMol-v2, 3 runs (5 atoms): 11 to 15 s each on 4 vCPUs (AMD EPYC, Intel Xeon).", "ωB97X-D3(BJ) relaxations and vibrations, and single points in four functionals, in PySCF, 3 runs (5 atoms): 24 to 232 s each on 4 vCPUs (AMD EPYC, Intel Xeon).", "search for a reaction's path, with the learned potential OrbMol-v2, 2 runs (10 atoms): 173 to 365 s each on 16 vCPUs (AMD EPYC).", "ωB97X-D3(BJ) saddle search and vibrations, and single points in four functionals, in PySCF (10 atoms): 815 s on 8 vCPUs (AMD EPYC).", "CCSD(T) in a triple-zeta basis, and MP2 in that and a quadruple-zeta one, in PySCF (10 atoms): 402 s on 16 vCPUs (AMD EPYC).", "CCSD(T) in a triple-zeta basis, and MP2 in that and a quadruple-zeta one, in PySCF (5 atoms): 115 s on 8 vCPUs (AMD EPYC).", "CCSD(T) in a triple-zeta basis, and MP2 in that and a quadruple-zeta one, in PySCF, 2 runs (5 atoms): 31 to 38 s each on 4 vCPUs (AMD EPYC)."]}